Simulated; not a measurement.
{"formula": "La2IrGe3", "space_group": "P6/mmm", "property": "orbital make-up of the electronic states", "method": {"name": "r²SCAN, with Löwdin's projections of the states", "program": "our DFT code", "known_error": "In our tests on 61 crystals, our DFT code and VASP agreed within 0.05 eV on a centre and 1 point on a share nine times in ten, but another choice of orbitals often changes a share by 10 to 60% of itself, and typically moves a centre by 0.1 eV, or by 0.3 for an early metal's d and 0.7 for a metal's p."}, "notes": ["Our DFT code projects the states on free atoms' orbitals, made orthogonal by Löwdin's method, and our own script averages over energy, so counts and shares are approximate.", "A shell's centre is the mean energy of the middle 80% of its filled states, over all its element's atoms, and its marks are the means around their 10% and 90% points. Its count includes its share of the bonds, so a formally empty shell has one too.", "Energies are from the Fermi level, and states are counted down to −12 eV, or −17 for La 5d, Ge 4s and Ge 4p. A shell may have gaps between its marks, so its centre is a mean and needn't be a level. Weight in a distant band can pull a mark far out, and the centre too.", "Densities of states are of both spins, and are converged to about 5%, except beside narrow peaks and in dips. Those at the Fermi level are averaged over about 0.1 eV, so beside a steep edge they take in its tail.", "The rest of the states lies in shells that aren't named, such as most elements' outer s, or in no orbital, as between the atoms. Most metals' empty p shells aren't projected on, so their neighbours' counts and shares take in part of that weight.", "The d shell of La is wide enough to take in part of the neighbours' states, so its weight in the filled states and at the Fermi level can be too high.", "The f shell of La is empty in the free atom, so its count is mixed in from other states, and its weight in the filled states and at the Fermi level depends much on the projection.", "These states are calculated without spin–orbit coupling, which would split Ir 5d."], "caution": "The crystal's structure or ground state is in some doubt; see the notes after the results.", "values": {"filled_shells": {"La 5d": {"electrons_per_atom": 2.0, "centre_eV": -2.51, "lower_mark_eV": -7.8, "upper_mark_eV": -0.4}, "La 4f": {"electrons_per_atom": 0.2, "centre_eV": -1.68, "lower_mark_eV": -4.9, "upper_mark_eV": -0.3}, "Ir 5d": {"electrons_per_atom": 8.1, "centre_eV": -2.53, "lower_mark_eV": -4.3, "upper_mark_eV": -0.9}, "Ge 4s": {"electrons_per_atom": 1.3, "centre_eV": -8.99, "lower_mark_eV": -10.9, "upper_mark_eV": -4.4}, "Ge 4p": {"electrons_per_atom": 2.8, "centre_eV": -3.09, "lower_mark_eV": -6.9, "upper_mark_eV": -0.8}}, "states_at_the_fermi_level_per_eV_per_atom": 0.45, "mean_states_per_eV_per_atom_in_ranges_from_the_fermi_level": {"−1.5 to 0 eV": 0.61, "−0.3 to 0 eV": 0.42, "0 to 0.3 eV": 0.35, "0 to 1.5 eV": 0.48}, "shares_at_the_fermi_level_percent": {"La 5d": 40, "Ge 4p": 28, "Ir 5d": 17, "La 4f": 6, "Ge 4s": 1, "the rest": 7}, "states_at_the_fermi_level_per_eV_per_atom_of_its_element": {"La 5d": 0.54, "La 4f": 0.082, "Ir 5d": 0.46, "Ge 4s": 0.008, "Ge 4p": 0.26}}, "structure": {"cell": {"a": 8.548, "c": 4.355}, "sites": [["La", "1a", 0, 0, 0], ["La", "3f", 0.5, 0, 0], ["Ir", "2d", "1/3", "2/3", 0.5], ["Ge", "6m", 0.1688, 0.3376, 0.5]], "relaxed_in": "r²SCAN", "starting_structure": "a guess, made by putting other elements into another crystal's structure, and relaxing or resizing it with learned potentials"}, "ground_state": {"method": "r²SCAN", "program": "our DFT code", "energy_above_hull_meV_per_atom": 0, "magnetic_order": "none"}, "notes_on_the_results": {"notes": ["Within 1.5 eV of the Fermi level the density of states, per eV and atom and averaged over about 0.1 eV, is highest (1.05) at +1.45 eV. Within 1.5 eV of the Fermi level it is lowest (0.29) at +0.70 eV.", "The remaining notes are on the crystal's structure and ground state.", "Learned potentials relaxed some other structures of this formula and put them higher, and DFT didn't calculate them, so one may still be lower."]}, "run_times": {"this_property": ["Our DFT code, r²SCAN single point with density of states (12 atoms, 200 k-points, 1,215-point k-mesh for the density of states): 26 s on 16 vCPUs (AMD EPYC)."]}}